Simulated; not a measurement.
{"material": "Fm-3m Mg₂Si(110) on Fd-3m La₂Zr₂O₇(110)", "family": "junctions of semiconductors and insulators", "design": {"substrate": "La2Zr2O7", "film": "Mg2Si", "fit": 1}, "method": "One abrupt interface between two stoichiometric slabs in vacuum, at 0 K, with the film strained to the substrate. Indices are on the axes of each space group's standard setting. Each crystal was relaxed beforehand in r²SCAN+rVV10 in VASP. The learned potential PET-MAD ranked its faces and endings, and with D3 chose the arrangement, and but for magnetic metals and some other magnets set the film's thinning and inner displacements and each slab's far face, which DFT holds as they are. r²SCAN+rVV10 in our DFT code (PAW, 480 eV, dipole correction) relaxed up to 6 Å on each side of the interface, and the same atoms of each slab alone, for up to three pairs of endings. The values are those of the pair with the highest work of separation less the cost of its two cuts, which is the potential's less what the bare slabs gain in DFT. Band edges are those of the unstrained bulk crystals in HSE06, plus any spin–orbit shift from r²SCAN in VASP, lined up by the atoms' potentials in each slab's middle, and followed to the interface along any field there.", "check_against_measurements": {"summary": "The valence offsets were compared with published measurements on 103 pairs, whatever face was measured, and the conduction offsets on 40, many of them derived from measured gaps. They were 0.91 and 0.93 eV off (root mean square). Half of the valence offsets were within 0.38 eV, but 19 missed by over 1 eV, and the worst by 3.9 eV. Sorted afterwards, those with a face that is said to be made neutral by a partly filled plane, or with a warning of a field, did no better than predicting no change, and those with a gap of over 6 eV were about 1.2 eV off. The work and the dipole are unchecked. About a fifth of the library was added after this comparison: most of its magnets, ordered alloys and semimetals, every crystal of over 24 atoms, and those with Pr, Nd or a noble gas.", "properties": {"valence offset": {"bar": "missed, with a mean error in a change of 0.92 eV, against a bar of 0.35 and 1.76 for predicting no change", "least_change_taken_as_resolved": "0.95 eV"}, "conduction offset": {"bar": "missed, with a mean error in a change of 0.70 eV, against a bar of 0.35 and 1.42 for predicting no change", "least_change_taken_as_resolved": "0.95 eV"}}}, "known_limit": "Our DFT code often warns that a k-mesh, which is shifted off Γ, lacks the crystal's symmetry. For 107 bulk crystals with that warning, the HSE06 gaps were within 0.1 eV of VASP's. Its effect on the slabs is untested.", "warnings": ["Nothing tests how far the two crystals would react in time, or whether this interface could be grown. Other faces, endings or oxygen contents can give very different values."], "caution": "Some of these results are doubtful; see the notes after them.", "substrate": {"formula": "La2Zr2O7", "space_group": "Fd-3m", "lattice_lengths_A": [10.784, 10.784, 10.784], "face": "(110)", "cells_in_the_ending": 1, "outer_planes_before_relaxing": "O₂, LaZr at 0.3 Å, O₂ at 0.7 Å, La₂Zr₂O₆ at 2.2 Å (the cut goes through a plane of O₄, and leaves it partly filled, with O₂)", "on_the_relaxed_bare_face": "each element's outermost atom lies at a depth of 0.0 Å for O, 0.2 Å for La and 0.3 Å for Zr", "hse06_gap_eV": 5.55, "r2scan_rvv10_gap_without_spin_orbit_coupling_eV": 4.49, "spin_orbit_coupling_included": true, "bare_ionisation_energy_eV": 6.64, "bare_electron_affinity_eV": 1.1}, "film": {"formula": "Mg2Si", "space_group": "Fm-3m", "lattice_lengths_A": [6.322, 6.322, 6.322], "face": "(110)", "cells_in_the_ending": 1, "outer_planes_before_relaxing": "Mg₂Si, Mg₂Si at 2.2 Å", "on_the_relaxed_bare_face": "each element's outermost atom lies at a depth of 0.0 Å for Si and 0.1 Å for Mg", "note": "The lattice lengths are the unstrained crystal's, and the bare levels the strained film's.", "hse06_gap_eV": 0.54, "r2scan_rvv10_gap_without_spin_orbit_coupling_eV": 0.4, "spin_orbit_coupling_included": false, "bare_ionisation_energy_eV": 4.17, "bare_electron_affinity_eV": 3.63}, "fit": "3 cells of Mg₂Si(110) on 1 of La₂Zr₂O₇(110), with [1-1-2] along [1-10], in 82.2 Å² and 200 atoms; the film is strained by −1.5% and −1.5% in the plane and +0.8% along its normal", "values": {"valence_offset_eV": 3.59, "conduction_offset_eV": -1.42, "work_of_separation_J_per_m2": 0.81, "shortest_distance_across_A": 1.95, "interface_dipole_eV": 1.12, "alignment": "straddling (type I), with the lower conduction edge in Mg₂Si and the higher valence edge in Mg₂Si"}, "standard_errors": {}, "definitions": {"valence_offset_eV": "The film's valence edge less the substrate's.", "conduction_offset_eV": "The film's conduction edge less the substrate's.", "work_of_separation_J_per_m2": "The energy to part the interface into two relaxed slabs, with the film still strained.", "shortest_distance_across_A": "The shortest distance between an atom of the substrate and one of the film.", "interface_dipole_eV": "How far joining raises the film's levels against the substrate's, from where a common vacuum level puts them."}, "search": ["the learned potential PET-MAD, with D3's dispersion, relaxed 32 placings, and has a work of separation of 0.85 J/m² for this one", "La₂Zr₂O₇ ends, before relaxing and in one cell of its face, in O₂, LaZr at 0.3 Å, O₂ at 0.7 Å, La₂Zr₂O₆ at 2.2 Å (the cut goes through a plane of O₄, and leaves it partly filled, with O₂)", "Mg₂Si ends, before relaxing and in one cell of its face, in Mg₂Si, Mg₂Si at 2.2 Å"], "other_endings": [], "bonding": "shortest distance across 1.95 Å (Mg–O, the film's atom first); contacts within 1.17 times their covalent radii and 0.7 Å of both atoms' shortest: Mg–O 4.9 per nm² at 1.95–2.09 Å, Si–Zr 1.2 per nm² at 2.96 Å, Si–La 2.4 per nm² at 3.27–3.36 Å, Mg–La 1.2 per nm² at 3.57 Å", "structure": {"cell_A": [[7.625, 0.0, 0.0], [0.0, 10.784, 0.0], [0.0, 0.0, 56.0]], "symbols": "O O La Zr O O La La Zr Zr O O O O O O O O O O La La Zr Zr O O O O La La Zr Zr O O O O O O O O O O La La Zr Zr O O O O La La Zr Zr O O O O O O O O O O La La Zr Zr O O O O La La Zr Zr O O O O O O O O O O La La Zr Zr O O O O La La Zr Zr O O O O O O O O La Zr O O Mg Mg Si Mg Mg Si Mg Mg Si Mg Mg Si Mg Mg Si Mg Mg Si Mg Mg Si Mg Mg Si Mg Mg Si Mg Mg Si Mg Mg Si Mg Mg Si Mg Mg Si Mg Mg Si Mg Mg Si Mg Mg Si Mg Mg Si Mg Mg Si Mg Mg Si Mg Mg Si Mg Mg Si Mg Mg Si Mg Mg Si Mg Mg Si Mg Mg Si Mg Mg Si Mg Mg Si Mg Mg Si Mg Mg Si Mg Mg Si", "substrate_atoms": 110, "positions_from_the_learned_potential_A": [[5.93, 8.13, 7.27], [1.7, 8.14, 7.27], [3.81, 9.62, 7.49], [7.62, 9.26, 7.59], [1.49, 0.01, 7.82], [6.13, 0.01, 7.82], [1.93, 6.74, 9.27], [5.7, 6.74, 9.27], [1.81, 1.2, 9.43], [5.82, 1.2, 9.43], [3.81, 8.34, 9.3], [0.0, 5.55, 9.42], [0.0, 2.13, 9.36], [3.81, 0.68, 9.14], [0.0, 8.57, 9.42], [3.81, 5.23, 9.35], [1.6, 10.75, 10.96], [2.25, 2.71, 10.81], [5.37, 2.71, 10.81], [6.03, 10.75, 10.96], [7.62, 4.05, 11.11], [3.81, 9.31, 11.35], [7.62, 9.36, 11.34], [3.81, 4.12, 11.12], [6.03, 8.11, 11.59], [5.38, 5.39, 11.63], [2.24, 5.39, 11.62], [1.6, 8.11, 11.6], [5.72, 1.35, 13.16], [1.91, 1.35, 13.16], [5.72, 6.74, 13.16], [1.91, 6.74, 13.16], [0.0, 2.7, 13.16], [3.81, 0.0, 13.16], [3.81, 7.63, 13.16], [0.0, 5.85, 13.16], [3.81, 3.16, 13.16], [0.0, 10.32, 13.16], [5.39, 5.39, 14.74], [6.05, 8.09, 14.74], [1.58, 8.09, 14.74], [2.23, 5.39, 14.74], [3.81, 9.44, 15.06], [0.0, 4.04, 15.06], [3.81, 4.04, 15.06], [0.0, 9.44, 15.06], [2.23, 2.7, 15.39], [1.58, 0.0, 15.39], [6.05, 0.0, 15.39], [5.39, 2.7, 15.39], [1.91, 6.74, 16.97], [5.72, 6.74, 16.97], [1.91, 1.35, 16.97], [5.72, 1.35, 16.97], [3.81, 8.09, 16.97], [0.0, 5.39, 16.97], [0.0, 2.23, 16.97], [3.81, 0.46, 16.97], [0.0, 8.55, 16.97], [3.81, 4.93, 16.97], [1.58, 0.0, 18.55], [2.23, 2.7, 18.55], [5.39, 2.7, 18.55], [6.05, 0.0, 18.55], [0.0, 4.04, 18.88], [3.81, 9.44, 18.88], [0.0, 9.44, 18.88], [3.81, 4.04, 18.88], [6.05, 8.09, 19.2], [5.39, 5.39, 19.2], [2.23, 5.39, 19.2], [1.58, 8.09, 19.2], [5.72, 1.35, 20.78], [1.91, 1.35, 20.78], [5.72, 6.74, 20.78], [1.91, 6.74, 20.78], [0.0, 2.7, 20.78], [3.81, 0.0, 20.78], [3.81, 7.63, 20.78], [0.0, 5.85, 20.78], [3.81, 3.16, 20.78], [0.0, 10.32, 20.78], [5.36, 5.41, 22.31], [6.03, 8.1, 22.43], [1.53, 8.26, 22.1], [2.25, 5.43, 22.39], [3.72, 9.25, 22.6], [0.03, 4.1, 22.76], [3.81, 4.11, 22.77], [7.6, 9.41, 22.67], [2.26, 2.7, 23.18], [1.61, 10.78, 23.17], [5.92, 0.03, 22.86], [5.45, 2.77, 23.01], [1.96, 6.49, 24.98], [5.66, 6.68, 24.52], [1.85, 1.3, 24.62], [5.8, 1.3, 24.38], [3.62, 8.26, 24.69], [7.61, 5.5, 24.51], [0.01, 2.13, 24.69], [3.87, 1.05, 25.08], [0.38, 8.47, 24.51], [3.86, 5.09, 24.6], [1.65, 10.67, 26.37], [6.24, 10.48, 25.52], [4.19, 9.7, 26.51], [0.04, 9.25, 26.31], [5.88, 8.08, 26.4], [0.67, 7.44, 27.15], [7.61, 4.42, 48.61], [5.24, 6.1, 48.61], [0.07, 7.05, 48.73], [6.45, 7.94, 46.47], [1.32, 6.18, 46.47], [3.88, 7.06, 46.48], [0.08, 4.36, 44.2], [5.15, 6.16, 44.2], [0.07, 7.06, 44.2], [6.43, 7.95, 41.95], [1.34, 6.16, 41.95], [3.88, 7.06, 41.95], [0.08, 4.36, 39.7], [5.15, 6.16, 39.7], [0.07, 7.06, 39.7], [6.43, 7.95, 37.44], [1.34, 6.16, 37.45], [3.88, 7.06, 37.45], [0.08, 4.36, 35.19], [5.15, 6.16, 35.19], [0.07, 7.06, 35.19], [6.42, 7.96, 32.96], [1.29, 6.14, 32.95], [3.86, 7.06, 32.98], [0.15, 4.39, 30.63], [5.09, 6.11, 30.76], [7.59, 7.09, 30.7], [6.44, 7.24, 28.07], [1.44, 6.24, 28.49], [3.87, 7.05, 28.57], [2.52, 8.01, 48.61], [0.16, 9.69, 48.61], [2.61, 10.65, 48.73], [1.37, 0.75, 46.47], [3.86, 9.77, 46.47], [6.43, 10.65, 46.48], [2.62, 7.95, 44.2], [0.07, 9.76, 44.2], [2.61, 10.65, 44.2], [1.35, 0.76, 41.95], [3.88, 9.76, 41.95], [6.42, 10.65, 41.95], [2.62, 7.95, 39.7], [0.07, 9.76, 39.7], [2.61, 10.65, 39.7], [1.35, 0.76, 37.44], [3.88, 9.76, 37.45], [6.42, 10.65, 37.45], [2.62, 7.95, 35.19], [0.07, 9.76, 35.19], [2.61, 10.65, 35.19], [1.41, 0.75, 32.91], [3.88, 9.77, 32.95], [6.45, 10.66, 32.98], [2.48, 7.87, 30.76], [0.17, 9.83, 30.7], [2.72, 10.6, 30.61], [1.4, 0.74, 28.21], [4.96, 9.01, 29.95], [6.48, 10.66, 28.61], [5.07, 0.82, 48.61], [2.7, 2.5, 48.61], [5.15, 3.46, 48.73], [3.91, 4.34, 46.47], [6.4, 2.58, 46.47], [1.34, 3.46, 46.48], [5.16, 0.76, 44.2], [2.61, 2.57, 44.2], [5.15, 3.46, 44.2], [3.89, 4.36, 41.95], [6.42, 2.57, 41.95], [1.34, 3.46, 41.95], [5.16, 0.76, 39.7], [2.61, 2.57, 39.7], [5.15, 3.46, 39.7], [3.89, 4.36, 37.44], [6.42, 2.57, 37.45], [1.34, 3.46, 37.45], [5.16, 0.76, 35.19], [2.61, 2.57, 35.19], [5.15, 3.46, 35.19], [3.87, 4.33, 32.95], [6.46, 2.58, 32.96], [1.35, 3.45, 32.94], [5.2, 0.89, 30.75], [2.55, 2.54, 30.58], [5.18, 3.48, 30.69], [3.81, 4.43, 28.57], [6.62, 2.49, 28.62], [1.37, 3.5, 28.29]], "relaxed_positions_A": [[5.93, 8.13, 7.27], [1.7, 8.14, 7.27], [3.81, 9.62, 7.49], [7.62, 9.26, 7.59], [1.49, 0.01, 7.82], [6.13, 0.01, 7.82], [1.93, 6.74, 9.27], [5.7, 6.74, 9.27], [1.81, 1.2, 9.43], [5.82, 1.2, 9.43], [3.81, 8.34, 9.3], [0.0, 5.55, 9.42], [0.0, 2.13, 9.36], [3.81, 0.68, 9.14], [0.0, 8.57, 9.42], [3.81, 5.23, 9.35], [1.6, 10.75, 10.96], [2.25, 2.71, 10.81], [5.37, 2.71, 10.81], [6.03, 10.75, 10.96], [7.62, 4.05, 11.11], [3.81, 9.31, 11.35], [7.62, 9.36, 11.34], [3.81, 4.12, 11.12], [6.03, 8.11, 11.59], [5.38, 5.39, 11.63], [2.24, 5.39, 11.62], [1.6, 8.11, 11.6], [5.72, 1.35, 13.16], [1.91, 1.35, 13.16], [5.72, 6.74, 13.16], [1.91, 6.74, 13.16], [0.0, 2.7, 13.16], [3.81, 0.0, 13.16], [3.81, 7.63, 13.16], [0.0, 5.85, 13.16], [3.81, 3.16, 13.16], [0.0, 10.32, 13.16], [5.39, 5.39, 14.74], [6.05, 8.09, 14.74], [1.58, 8.09, 14.74], [2.23, 5.39, 14.74], [3.81, 9.44, 15.06], [0.0, 4.04, 15.06], [3.81, 4.04, 15.06], [0.0, 9.44, 15.06], [2.23, 2.7, 15.39], [1.58, 0.0, 15.39], [6.05, 0.0, 15.39], [5.39, 2.7, 15.39], [1.91, 6.74, 16.97], [5.72, 6.74, 16.97], [1.91, 1.35, 16.97], [5.72, 1.35, 16.97], [3.81, 8.09, 16.97], [0.0, 5.39, 16.97], [0.0, 2.23, 16.97], [3.81, 0.46, 16.97], [0.0, 8.55, 16.97], [3.81, 4.93, 16.97], [1.58, 0.0, 18.55], [2.23, 2.7, 18.55], [5.39, 2.7, 18.55], [6.05, 0.0, 18.55], [0.0, 4.04, 18.88], [3.81, 9.44, 18.88], [0.0, 9.44, 18.88], [3.81, 4.04, 18.88], [6.05, 8.09, 19.2], [5.39, 5.39, 19.2], [2.23, 5.39, 19.2], [1.58, 8.09, 19.2], [5.72, 1.35, 20.78], [1.91, 1.35, 20.78], [5.72, 6.74, 20.78], [1.91, 6.74, 20.78], [0.0, 2.7, 20.78], [3.81, 0.0, 20.78], [3.81, 7.63, 20.78], [0.0, 5.85, 20.78], [3.81, 3.16, 20.78], [0.0, 10.32, 20.78], [5.36, 5.4, 22.31], [6.03, 8.1, 22.42], [1.54, 8.25, 22.12], [2.24, 5.42, 22.38], [3.72, 9.27, 22.62], [0.02, 4.08, 22.77], [3.8, 4.1, 22.79], [7.61, 9.41, 22.67], [2.24, 2.7, 23.16], [1.61, 10.78, 23.14], [5.93, 0.03, 22.86], [5.45, 2.75, 23.0], [1.94, 6.5, 24.96], [5.66, 6.7, 24.52], [1.85, 1.3, 24.61], [5.79, 1.3, 24.4], [3.63, 8.25, 24.69], [7.6, 5.49, 24.52], [-0.0, 2.13, 24.68], [3.86, 1.0, 25.04], [0.34, 8.48, 24.51], [3.85, 5.09, 24.6], [1.64, 10.69, 26.36], [6.22, 10.47, 25.54], [4.17, 9.69, 26.52], [0.03, 9.25, 26.33], [5.9, 8.06, 26.42], [0.7, 7.45, 27.15], [7.62, 4.42, 48.67], [5.26, 6.1, 48.67], [0.08, 7.06, 48.79], [6.47, 7.94, 46.52], [1.33, 6.18, 46.52], [3.9, 7.06, 46.54], [0.09, 4.36, 44.26], [5.17, 6.17, 44.26], [0.09, 7.06, 44.26], [6.45, 7.95, 42.0], [1.36, 6.17, 42.0], [3.9, 7.06, 42.0], [0.09, 4.36, 39.75], [5.17, 6.17, 39.75], [0.09, 7.06, 39.75], [6.45, 7.95, 37.5], [1.36, 6.17, 37.5], [3.9, 7.06, 37.5], [0.09, 4.36, 35.25], [5.17, 6.17, 35.25], [0.09, 7.06, 35.25], [6.44, 7.97, 33.0], [1.3, 6.14, 32.99], [3.87, 7.07, 33.02], [0.16, 4.4, 30.67], [5.11, 6.11, 30.8], [7.6, 7.1, 30.7], [6.47, 7.21, 28.09], [1.47, 6.25, 28.5], [3.9, 7.06, 28.6], [2.54, 8.02, 48.67], [0.17, 9.69, 48.67], [2.63, 10.65, 48.79], [1.39, 0.75, 46.52], [3.88, 9.77, 46.52], [6.44, 10.65, 46.54], [2.64, 7.95, 44.26], [0.08, 9.76, 44.26], [2.63, 10.65, 44.26], [1.37, 0.77, 42.0], [3.9, 9.76, 42.0], [6.44, 10.65, 42.0], [2.64, 7.95, 39.75], [0.08, 9.76, 39.75], [2.63, 10.65, 39.75], [1.37, 0.77, 37.5], [3.9, 9.76, 37.5], [6.44, 10.65, 37.5], [2.64, 7.95, 35.25], [0.08, 9.76, 35.25], [2.63, 10.65, 35.25], [1.42, 0.75, 32.95], [3.9, 9.78, 32.99], [6.47, 10.66, 33.01], [2.5, 7.88, 30.81], [0.19, 9.83, 30.71], [2.74, 10.61, 30.62], [1.41, 0.76, 28.22], [4.97, 9.03, 29.94], [6.48, 10.69, 28.62], [5.08, 0.83, 48.67], [2.72, 2.5, 48.67], [5.17, 3.46, 48.79], [3.93, 4.34, 46.52], [6.42, 2.58, 46.52], [1.36, 3.47, 46.54], [5.18, 0.77, 44.26], [2.63, 2.57, 44.26], [5.17, 3.47, 44.26], [3.91, 4.36, 42.0], [6.44, 2.57, 42.0], [1.36, 3.47, 42.0], [5.18, 0.77, 39.75], [2.63, 2.57, 39.75], [5.17, 3.47, 39.75], [3.91, 4.36, 37.5], [6.44, 2.57, 37.5], [1.36, 3.47, 37.5], [5.18, 0.77, 35.25], [2.63, 2.57, 35.25], [5.17, 3.47, 35.25], [3.89, 4.35, 32.99], [6.47, 2.58, 33.01], [1.37, 3.45, 32.96], [5.23, 0.9, 30.8], [2.59, 2.54, 30.62], [5.19, 3.49, 30.71], [3.84, 4.44, 28.55], [6.6, 2.52, 28.6], [1.39, 3.51, 28.31]], "largest_force_eV_per_A": 0.028}, "notes_on_the_results": {"warnings": ["La₂Zr₂O₇'s bare levels, and so the dipole, are those of its partly filled plane, and may be far from a real surface's. So may the line-up, where the crystals hardly bond.", "The joined cell has rearranged, moving an atom of Mg in Mg₂Si by 1.9 Å, and another search could end elsewhere."]}, "run_times": ["structure search with the learned potential PET-MAD and D3 (200 atoms): 546 s on 16 vCPUs (AMD EPYC).", "r²SCAN+rVV10 potentials and edges of a bulk crystal in our DFT code, 2 runs (3 to 22 atoms): 5 to 9 s each on 16 vCPUs (AMD EPYC).", "HSE06 band edges of a bulk crystal in our DFT code (22 atoms): 13 s on 60 vCPUs (AMD EPYC).", "HSE06 band edges of a bulk crystal in our DFT code (3 atoms): 7 s on 16 vCPUs (AMD EPYC).", "r²SCAN+rVV10 relaxation of a slab in our DFT code, 3 runs (90 to 200 atoms): 48 to 797 s each on 16 vCPUs (AMD EPYC, Intel Xeon).", "r²SCAN+rVV10 single point of a slab in our DFT code, 3 runs (90 to 200 atoms): 82 to 339 s each on 16 vCPUs (AMD EPYC)."]}